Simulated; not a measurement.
{"property": "nucleation of a metal on a surface: a small cluster, flat against heaped", "metal": "Ag", "atoms": 4, "substrate": "bare θ-TaN(0001), ending in Ta", "series": ["Ag clusters on bare θ-TaN(0001), ending in Ta, by the number of atoms", "Clusters of 4 atoms on bare θ-TaN(0001), ending in Ta, by the metal", "Clusters of 4 Ag atoms, by the substrate"], "slab": "The slab was cut from the bulk crystal, with 7 atomic layers, and Ta outermost on both sides. The lowest 3 are held at the bulk's places. Its cell has 84 atoms. θ-TaN has the structure of WC, and isn't the usual hexagonal phase, ε. Barrier films are mostly cubic or amorphous.", "method": "Plane-wave PAW DFT, with a dipole correction, a 3×3 k-mesh and 0.15 eV of Gaussian smearing, from which the energies are extrapolated to none. PBEsol (cutoff 510 eV) chose the structures. r²SCAN+rVV10 (510 eV) and RPBE (510 eV) relaxed those again wherever they give a value, with no wider search. All are on r²SCAN+rVV10's lattice. In the DFT code each final energy had a search for lower electronic states with collinear spins, which doesn't try every magnetic order. There is no spin–orbit, zero-point or thermal term, and no vibrations were calculated. The free atom is in each method's lowest state, which needn't be the real atom's.", "search": "The learned potentials PET-MAD-S v1.6.0 and PET-OMat-S v1.0.0 (with D3) and a third one relaxed 450 random, grown and altered starts, and any that split or came within 4.3 Å of its periodic image was dropped. PBEsol at 450 eV on a 2×2 k-mesh shifted off Γ began to relax 19 of their low structures, and went on with 6, of which 3 had the full settings. A potential also chose some of the relaxations' steps, but every structure here ends on DFT's own forces (at most 0.06 eV/Å, or 0.08 in the other relaxed methods).", "definitions": "A cluster is heaped if an atom sits on top of others, or stands over 1.2 Å above one and clearly further from the slab, so an upright one counts. Any other is called flat, and can be tilted, puckered or even three-dimensional. Either may be a saddle. One under which a bond of the slab has parted counts apart, as reacted. Reactions, alloying and defects weren't searched for. But for their difference, the energies are of the lower of flat and heaped, and a positive binding is a gain.", "known_errors": "This method missed our own marks against measurements. In r²SCAN+rVV10, dimers' binding on metals had a median error of 47% (0.09 eV; always guessing the measured median gives 34%), too strong in 6 of 14, with the right sign in 10 of 11 changes over 0.1 eV. Lone atoms' binding, nearly all on metals, had a median error of 26% (0.53 eV; always guessing the measured median gives 15%), too strong in 21 of 26, with the right sign in 48 of 62 changes over 0.1 eV. Whether the flat cluster of six is the lower gave the observed wetting in 50 of 59 pairs, and wrongly said 'wets' in 9 and 'does not wet' in 0, while guessing that metals alone are wetted gets 50. No nitride, silica or passivated face was among these. A search of twice the effort from another seed, on 25 random pairs of this sort, ended over 0.1 eV lower for 8 of 129 structures and as much higher for 1 (by at most 1.2 eV, or 11% of that one's binding against free atoms). It found 6 forms that the first hadn't, and missed 3. With a denser mesh (and a metal one layer thicker) or a wider sheet, the binding per atom of 12 clusters of four against free atoms moved by at most 0.09 eV (2%). Heaped less flat moved by at most 0.11 eV (10% of its mean size), but for one case whose new search missed the lowest heap, by 2.0 eV.", "doubts": ["Some of these results are doubtful; see the notes after them."], "energies_eV": {"heaped less flat, for the whole cluster (positive if flat is lower)": {"PBEsol": 1.17, "r²SCAN+rVV10": 1.21, "RPBE": 0.84}, "binding per atom, against lone adatoms": {"PBEsol": 0.07, "r²SCAN+rVV10": 0.03, "RPBE": -0.05}, "binding of the last atom, against a lone adatom": {"PBEsol": 0.13, "r²SCAN+rVV10": 0.1, "RPBE": -0.08}, "energy per atom over the bulk metal": {"PBEsol": -0.39, "r²SCAN+rVV10": -0.34, "RPBE": -0.52}, "binding per atom, against free atoms": {"PBEsol": 3.48, "r²SCAN+rVV10": 3.51, "RPBE": 2.54}, "binding against two clusters, of 2 and 2 atoms": {"PBEsol": 0.22, "r²SCAN+rVV10": 0.17, "RPBE": -0.07}}, "agreement_on_the_sign": {"heaped less flat, for the whole cluster (positive if flat is lower)": "all 3 methods agree", "binding per atom, against lone adatoms": "the methods disagree"}, "structures_in_PBEsol": {"surface_cell_ang": [[10.15, 0.0], [-5.07, 8.79]], "flat": {"shape": "planar", "raised_atoms": 0, "distances_between_neighbours_ang": [2.91, 2.92, 2.92, 2.92, 2.92], "each_atom's_nearest_in_the_slab_ang": ["Ta 2.75, Ta 2.80, Ta 2.80", "Ta 2.77, Ta 2.80, Ta 2.83", "Ta 2.77, Ta 2.80, Ta 2.83", "Ta 2.77, Ta 2.77, Ta 2.81"], "heights_over_the_clean_slab's_highest_atom_but_H_ang": [2.21, 2.23, 2.23, 2.19], "largest_move_of_a_slab_atom_but_H_ang": 0.06, "bader_charge_e": -1.45, "atoms'_Hirshfeld_moments_muB": [0.0, 0.0, 0.0, 0.0], "moment_of_the_cell_muB": 0.0, "work_function_eV": 4.03, "binding_within_the_cluster_lifted_off_and_frozen_eV": 4.8, "binding_of_that_frozen_cluster_to_the_slab_eV": 9.1, "distance_to_its_periodic_image_ang": 5.1, "atoms_from_its_middle_ang": ["Ag 1.27 2.19 -0.01", "Ag 1.26 -0.73 0.01", "Ag -1.26 0.72 0.01", "Ag -1.27 -2.19 -0.02"], "nearest_slab_atoms_ang": ["Ta 0.43 0.74 -2.18", "Ta -2.15 -0.73 -2.20", "Ta 0.44 -2.23 -2.20", "Ta 0.41 3.69 -2.21", "Ta 2.99 2.20 -2.21", "Ta -2.15 -3.72 -2.21", "Ta -2.14 2.23 -2.22", "Ta 3.00 -0.74 -2.22"]}, "heaped": {"shape": "three-dimensional", "raised_atoms": 1, "distances_between_neighbours_ang": [2.72, 2.72, 2.72, 2.94, 2.94, 2.94], "each_atom's_nearest_in_the_slab_ang": ["Ta 4.34", "Ta 2.78, Ta 2.82, Ta 2.82", "Ta 2.78, Ta 2.82, Ta 2.82", "Ta 2.78, Ta 2.82, Ta 2.82"], "heights_over_the_clean_slab's_highest_atom_but_H_ang": [4.36, 2.23, 2.23, 2.23], "largest_move_of_a_slab_atom_but_H_ang": 0.03, "bader_charge_e": -1.14, "atoms'_Hirshfeld_moments_muB": [0.0, 0.0, 0.0, 0.0], "moment_of_the_cell_muB": 0.0, "work_function_eV": 4.21, "binding_within_the_cluster_lifted_off_and_frozen_eV": 4.27, "binding_of_that_frozen_cluster_to_the_slab_eV": 8.46, "distance_to_its_periodic_image_ang": 7.7, "atoms_from_its_middle_ang": ["Ag 0.00 0.00 1.60", "Ag 0.85 1.47 -0.53", "Ag -1.69 0.00 -0.53", "Ag 0.85 -1.47 -0.53"], "nearest_slab_atoms_ang": ["Ta 0.00 0.00 -2.74", "Ta -0.02 -2.96 -2.76", "Ta -2.55 1.50 -2.76", "Ta -2.55 -1.50 -2.76", "Ta 2.57 -1.46 -2.76", "Ta 2.57 1.46 -2.76", "Ta -0.02 2.96 -2.76"]}}, "lone_adatom": {"binding_against_the_free_atom_eV": {"PBEsol": 3.4, "r²SCAN+rVV10": 3.48, "RPBE": 2.59}, "in_PBEsol": {"each_atom's_nearest_in_the_slab_ang": ["Ta 2.76, Ta 2.76, Ta 2.77"], "heights_over_the_clean_slab's_highest_atom_but_H_ang": [2.16], "largest_move_of_a_slab_atom_but_H_ang": 0.04, "bader_charge_e": -0.36, "atoms'_Hirshfeld_moments_muB": [0.0], "moment_of_the_cell_muB": 0.0, "work_function_eV": 4.58}}, "free_atom's_unpaired_electrons": {"PBEsol": 1.0, "r²SCAN+rVV10": 1.0, "RPBE": 1.0}, "bulk_metal_cohesive_energy_eV": {"PBEsol": 3.09, "r²SCAN+rVV10": 3.17, "RPBE": 2.02}, "clean_slab_in_PBEsol": {"work_function_eV": 5.13}, "other_runs": "Those of the lone adatom, the clean slab and the other references are in this pair's record of two atoms, and each smaller cluster's in its own.", "notes_on_the_results": {"doubts": ["The program questioned the state or energy of the clean slab in r²SCAN+rVV10 (lower_energy_magnetic_state, unconfirmed_state).", "The clean slab is magnetic in r²SCAN+rVV10, which may be an artefact, and the energies there include whatever of that magnetism the metal quenches."]}, "run_times": ["relaxations with a learned potential, and not DFT, 5 runs (88 atoms): 1 to 15 s each on one shared H100.", "search for a cluster's structures on the learned potential PET-MAD-S v1.6.0 (88 atoms): 526 s on 8 vCPUs (AMD EPYC).", "search for a cluster's structures on the learned potential PET-OMat-S v1.0.0 (88 atoms): 305 s on 8 vCPUs (AMD EPYC).", "PBEsol points of a first look at a cluster, in the DFT code, 9 runs (88 atoms): 75 to 225 s each on 8 vCPUs (AMD EPYC, Intel Xeon).", "PBEsol points of a first look at a cluster (first steps chosen on PET-MAD-S v1.6.0, corrected to them), in the DFT code, 5 runs (88 atoms): 86 to 130 s each on 8 vCPUs (AMD EPYC).", "PBEsol points of a first look at a cluster (first steps chosen on PET-OMat-S v1.0.0, corrected to them), in the DFT code, 5 runs (88 atoms): 96 to 117 s each on 8 vCPUs (AMD EPYC, Intel Xeon).", "PBEsol points that relax a cluster (first steps chosen on PET-OMat-S v1.0.0, corrected to them), in the DFT code (88 atoms): 126 s on 8 vCPUs (Intel Xeon).", "PBEsol points that relax a cluster, with the search for lower states (first steps chosen on PET-OMat-S v1.0.0, corrected to them), in the DFT code, 2 runs (88 atoms): 585 to 605 s each on 16 vCPUs (AMD EPYC).", "PBEsol points that relax a cluster, with the search for lower states, in the DFT code (88 atoms): 694 s on 16 vCPUs (Intel Xeon).", "r²SCAN+rVV10 points that relax a cluster, with the search for lower states (first steps chosen on PET-OMat-S v1.0.0, corrected to them), in the DFT code, 2 runs (88 atoms): 2,699 to 2,769 s each on 16 vCPUs (AMD EPYC).", "RPBE points that relax a cluster, with the search for lower states (first steps chosen on PET-OMat-S v1.0.0, corrected to them), in the DFT code, 2 runs (88 atoms): 637 to 1,074 s each on 16 vCPUs (AMD EPYC, Intel Xeon).", "PBEsol single points of a cluster lifted off its slab, with the search for lower states, in the DFT code, 2 runs (4 atoms): 27 to 36 s each on 8 vCPUs (AMD EPYC, Intel Xeon)."]}